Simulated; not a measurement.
{"formula": "Cm2RuH6", "space_group": "Fm-3m", "property": "band gap", "method": {"name": "HSE06, without phonons or spin–orbit coupling", "program": "dft"}, "notes": ["The run keeps the crystal's symmetry, so it could miss a gap that needs orbitals or charges to order.", "HSE06 exaggerates a metal's splitting of the spins, and can make a half-metal of one that really has no such gap, or no moments.", "The remaining notes are on the crystal's structure and ground state.", "Nearly all the compounds of Cm from which the hull is built are copies of like elements' compounds, so a missing competing phase is likelier than usual.", "r²SCAN can choose the wrong magnetic order in a metal."], "caution": "Some of these results are doubtful; see the notes after them.", "values": {"band_gap_eV": 0.0, "gap_of_one_spin_eV": 3.64}, "structure": {"cell": {"a": 7.255}, "sites": [["Cm", "8c", 0.25, 0.25, 0.25], ["Ru", "4a", 0, 0, 0], ["H", "24e", 0.2397, 0, 0]], "relaxed_in": "r²SCAN", "starting_structure": "a guess, made by putting other elements into another crystal's structure, with its cell estimated from like compounds, by learned potentials and a fit to DFT's volumes"}, "ground_state": {"method": "r²SCAN", "program": "dft", "energy_above_hull_meV_per_atom": 30, "band_gap_eV": 0.0, "band_gap_with_spin_orbit_eV": 0.0, "magnetic_order": "ferromagnetic"}, "notes_on_the_results": {"notes": ["It is a half-metal in HSE06: the minority spin has a gap of 3.64 eV, with the Fermi level about 3.4 eV above the gap's lower edge.", "In r²SCAN it isn't a half-metal."], "on_the_method": {"known_error": "In our tests HSE06 and r²SCAN disagreed on which magnets are half-metals, as on Co₂MnSi and Co₂FeSi, and we have no test of one spin's gap against measurement."}}, "run_times": {"this_property": ["HSE06 single point with band energies, 2 runs (9 atoms, 6×6×6 k-mesh, bands at 2 k-points, spin-polarised): 52 to 65 s each on 16 vCPUs (Intel Xeon).", "PBEsol+U single point, 3 runs (9 atoms, 3×3×3 k-mesh, spin-polarised): 3 to 4 s each on 4 vCPUs (Intel Xeon), summing to 10 s.", "PBEsol+U search for the lowest filling of the orbitals (9 atoms, 3×3×3 k-mesh, spin-polarised, light settings): 7 s on 4 vCPUs (Intel Xeon).", "Together these used 32 vCPU-minutes."]}}